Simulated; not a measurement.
{"formula": "CuMnCrSe4", "space_group": "Imma", "property": "magnetic ground state among collinear orders", "method": {"name": "r²SCAN", "program": "dft", "known_error": "On metals of V to Ni other than oxides and halides in our tests, it told rightly whether a magnet has a net moment or is an antiferromagnet in 82 of 96, made strong magnets' net moments 14% too large on average, and gave moments to 13 of 22 that have no magnetic order. Its competing phases and elements may have used any of our builds. Put on one zero, their energies agreed within 0.13 meV per atom in nine of ten, but about one magnetic run in fifty ended in another state."}, "notes": ["The moments are spins alone, and a site's is that within a sphere whose radius is about 0.4 of its atom's shortest bond.", "A label such as Se1 counts that element's sites, in the structure's order.", "The polarisation is averaged over about 0.1 eV.", "Moments that are too large can reverse the polarisation's sign, as they do in iron.", "In our tests r²SCAN made most magnetic metals' net moments too large, a few by over half. A weak moment can be several times too large, and even a large one may not be real.", "Without a U, r²SCAN can turn an insulating sulfide or selenide with moments into a metal, as r²SCAN did GaV₄S₈ in our tests, though most such metals had no gap in HSE06 either."], "caution": "Some of these results are doubtful; see the notes after them.", "values": {"magnetic_order": "ferromagnetic", "kind_of_order_is_decided_in_this_method": true, "net_moment_μB_per_formula_unit": 6.05, "magnetisation_T": 0.5, "site_moments_μB": {"Cu": -0.16, "Mn": 3.59, "Cr": 2.87, "Se1": -0.14, "Se2": -0.13}, "spin_polarisation_at_fermi_level_percent": 78, "list_of_orders": [{"order": "parallel spins", "energy_meV_per_magnetic_atom": 0}, {"order": "spins opposed in none of the Cr–Cr pairs at 3.67 Å, half of the Cr–Mn pairs at 3.67 Å and none of the Mn–Mn pairs at 3.71 Å", "energy_meV_per_magnetic_atom": 40}, {"order": "spins opposed in half of the Cr–Cr pairs at 3.67 Å, 1/4 of the Cr–Mn pairs at 3.67 Å and none of the Mn–Mn pairs at 3.71 Å", "energy_meV_per_magnetic_atom": 43}, {"order": "spins opposed in all of the Cr–Cr pairs at 3.67 Å, half of the Cr–Mn pairs at 3.67 Å and none of the Mn–Mn pairs at 3.71 Å", "energy_meV_per_magnetic_atom": 44}, {"order": "Cr opposed to Mn (spins opposed in none of the Cr–Cr pairs at 3.67 Å, all of the Cr–Mn pairs at 3.67 Å and none of the Mn–Mn pairs at 3.71 Å)", "energy_meV_per_magnetic_atom": 66}]}, "structure": {"cell": {"a": 7.415, "b": 7.343, "c": 10.34}, "sites": [["Cu", "4e", 0, 0.25, 0.6215], ["Mn", "4c", 0.25, 0.25, 0.25], ["Cr", "4a", 0, 0, 0], ["Se", "8h", 0, 0.0137, 0.2442], ["Se", "8i", 0.2331, 0.25, 0.0073]], "relaxed_in": "r²SCAN", "starting_structure": "a guess, made by putting other elements into another crystal's structure, and relaxing or resizing it with learned potentials"}, "ground_state": {"method": "r²SCAN", "program": "dft", "energy_above_hull_meV_per_atom": 0}, "notes_on_the_results": {"notes": ["By their coarse meshes of k-points, the list's energies can be several meV off.", "This is the lowest state found from 12 collinear starts. The list's distances and energies, per Mn or Cr atom, are from rougher runs with fewer k-points, on the structure relaxed from parallel spins. With the two compared states relaxed and with the full k-points, the best other state lies 40 meV per Mn or Cr atom higher. The list leaves out further states, from +48 up.", "It isn't a half-metal: the minority spin has a gap of 0.45 eV, but the Fermi level lies 0.15 eV below it."]}}